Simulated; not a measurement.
{"material": "R32 Ni₃Se₂(10-11) on P2₁/c As₂Se₃(010)", "family": "metals on semiconductors and insulators", "design": {"substrate": "As2Se3", "film": "Ni3Se2", "fit": 1}, "method": "One abrupt interface between two stoichiometric slabs in vacuum, at 0 K, with the film strained to the substrate. Indices are on the axes of each space group's standard setting. Each crystal was relaxed beforehand in r²SCAN+rVV10 in VASP. The learned potential PET-MAD ranked its faces and endings, and with D3 chose the arrangement, and but for magnetic metals and some other magnets set the film's thinning and inner displacements and each slab's far face, which DFT holds as they are. r²SCAN+rVV10 in our DFT code (PAW, 480 eV, dipole correction) relaxed up to 6 Å on each side of the interface, and the same atoms of each slab alone, for up to three pairs of endings. The values are those of the pair with the highest work of separation less the cost of its two cuts, which is the potential's less what the bare slabs gain in DFT. Band edges are those of the unstrained bulk crystals in HSE06, plus any spin–orbit shift from r²SCAN in VASP, lined up by the atoms' potentials in each slab's middle, and followed to the interface along any field there.", "check_against_measurements": {"summary": "The barriers were compared with published measurements on 249 pairs, whatever face was measured and with a pair's two barriers related by its measured gap, and were 0.45 eV off for electrons and 0.53 for holes (root mean square), with the largest misses on wide gaps. Their differences between two substrates under one metal beat predicting none, though for electrons only narrowly without the gaps of over 5 eV, but those between two metals on one substrate didn't: they were 0.44 eV off against 0.38, though 70% of those measured at 0.2 eV or more had the right sign. The works were compared with those of 62 pairs, mostly from liquid drops on ceramics or glass and then raised by 28% (the median by which the solid metals' calculated surface energies exceed their liquids' measured surface tensions), and were 0.76 J/m² too high on average, most of all on nitrides, SiC and diamond, and their differences were worse than predicting none (1.04 against 0.54 J/m²). The dipole is unchecked. Where two metals' barriers were calculated to differ by 0.65 eV or more, the measured difference was typically a third of that, so a ranking of metals is the calculation's, and may not hold in real contacts. The 25 electron barriers that were calculated at 0.6 eV or less, with 1.5 eV or more for holes, were 0.5 eV too low on average. About a fifth of the library was added after this comparison: most of its magnets, ordered alloys and semimetals, every crystal of over 24 atoms, and those with Pr, Nd or a noble gas. Eleven electron barriers with those metals, seven of them Cr's, were then 0.77 eV off, or 0.43 without Cr on BN, which was 2.2 eV too low. Three more were stopped unfinished.", "properties": {"electron barrier": {"bar": "missed, with an error in a change of substrate of 0.63 eV, against a bar of 0.40 and 1.31 for predicting no change", "least_change_taken_as_resolved": "0.65 eV"}, "hole barrier": {"bar": "missed, with an error in a change of substrate of 0.80 eV, against a bar of 0.40 and 1.71 for predicting no change", "least_change_taken_as_resolved": "0.8 eV"}}, "failed": {"a barrier's change between two metals on one substrate": "an error of 0.44 eV, against a bar of 0.40 and 0.38 for predicting no change", "work of separation": "an error in a change of 1.04 J/m², against a bar of 0.45 and 0.54 for predicting no change"}}, "known_limit": "Against measurements of liquid metals on crystals with a gap, this method's works of separation did worse than predicting no change. They are those of ideal, clean faces, and can be many times the measured ones, above all on diamond, SiC and nitrides.", "warnings": ["Nothing tests how far the two crystals would react in time, or whether this interface could be grown. Other faces, endings or oxygen contents can give very different values."], "substrate": {"formula": "As2Se3", "space_group": "P2_1/c", "lattice_lengths_A": [4.306, 9.982, 12.828], "face": "(010)", "cells_in_the_ending": 1, "outer_planes_before_relaxing": "Se₂, As₂Se at 1.0 Å, As₂Se at 2.2 Å, Se₂ at 3.0 Å", "on_the_relaxed_bare_face": "each element's outermost atom lies at a depth of 0.0 Å for Se and 0.8 Å for As", "hse06_gap_eV": 1.96, "r2scan_rvv10_gap_without_spin_orbit_coupling_eV": 1.47, "spin_orbit_coupling_included": true, "bare_ionisation_energy_eV": 5.66, "bare_electron_affinity_eV": 3.7}, "film": {"formula": "Ni3Se2", "space_group": "R32", "lattice_lengths_A": [5.96, 5.96, 7.173], "face": "(10-11)", "cells_in_the_ending": 1, "outer_planes_before_relaxing": "NiSe, Ni at 1.1 Å, NiSe at 2.1 Å", "on_the_relaxed_bare_face": "each element's outermost atom lies at a depth of 0.0 Å for Se and 0.3 Å for Ni", "note": "The lattice lengths are the unstrained crystal's, and the bare levels the strained film's.", "bare_work_function_eV": 4.66}, "fit": "3 cells of Ni₃Se₂(10-11) on 1 of As₂Se₃(010), with [01-1-1] along [100], in 52.2 Å² and 95 atoms; the film is strained by +2.8% and −3.6% in the plane and +0.7% along its normal", "values": {"electron_barrier_eV": 0.83, "hole_barrier_eV": 1.13, "work_of_separation_J_per_m2": 0.54, "shortest_distance_across_A": 2.42, "interface_dipole_eV": 0.14}, "standard_errors": {}, "definitions": {"electron_barrier_eV": "The substrate's conduction edge less the Fermi level.", "hole_barrier_eV": "The Fermi level less the substrate's valence edge.", "work_of_separation_J_per_m2": "The energy to part the interface into two relaxed slabs, with the film still strained.", "shortest_distance_across_A": "The shortest distance between an atom of the substrate and one of the film.", "interface_dipole_eV": "How far joining raises the film's levels against the substrate's, from where a common vacuum level puts them."}, "search": ["the learned potential PET-MAD, with D3's dispersion, relaxed 32 placings, and has a work of separation of 0.66 J/m² for this one", "As₂Se₃ ends, before relaxing and in one cell of its face, in Se₂, As₂Se at 1.0 Å, As₂Se at 2.2 Å, Se₂ at 3.0 Å", "Ni₃Se₂ ends, before relaxing and in one cell of its face, in NiSe, Ni at 1.1 Å, NiSe at 2.1 Å", "Ni₃Se₂ is chiral, and the search may have laid it in either hand"], "other_endings": [], "bonding": "shortest distance across 2.42 Å (Ni–Se, the film's atom first); contacts within 1.17 times their covalent radii and 0.7 Å of both atoms' shortest: Ni–Se 3.8 per nm² at 2.42–2.46 Å", "structure": {"cell_A": [[4.306, 0.0, 0.0], [-0.109, 12.122, 0.0], [0.0, 0.0, 50.4]], "symbols": "Se Se As As Se Se As As Se Se Se Se As As Se Se As As Se Se Se Se As As Se Se As As Se Se Se Se As As Se Se As As Se Se Se Se As As Se Se As As Se Se Se Ni Ni Ni Se Se Ni Ni Ni Se Se Ni Ni Ni Se Se Ni Ni Ni Se Se Ni Ni Ni Se Se Ni Ni Ni Se Se Ni Ni Ni Se Se Ni Ni Ni Se Se Ni Ni Ni Se", "substrate_atoms": 50, "positions_from_the_learned_potential_A": [[2.31, 10.37, 7.18], [2.38, 4.96, 7.34], [3.85, 12.05, 8.03], [3.94, 3.3, 8.18], [0.33, 7.64, 8.23], [2.53, 1.57, 9.17], [1.75, 9.35, 9.27], [1.75, 6.02, 9.39], [0.17, 11.0, 10.09], [0.22, 4.33, 10.27], [4.12, 7.92, 12.17], [4.18, 1.18, 12.45], [2.62, 6.2, 13.02], [2.61, 2.86, 13.23], [1.81, 10.65, 13.28], [4.01, 4.59, 14.24], [0.4, 8.92, 14.29], [0.52, 0.13, 14.5], [1.97, 7.25, 15.07], [2.02, 1.86, 15.35], [2.17, 10.26, 17.16], [2.23, 4.88, 17.44], [3.68, 11.99, 18.01], [3.8, 3.2, 18.22], [0.18, 7.53, 18.27], [2.39, 1.47, 19.23], [1.59, 9.26, 19.28], [1.58, 5.93, 19.5], [0.02, 10.94, 20.06], [0.07, 4.2, 20.34], [4.12, 7.92, 22.15], [4.18, 1.18, 22.43], [2.62, 6.2, 23.0], [2.61, 2.86, 23.22], [1.81, 10.65, 23.26], [4.01, 4.59, 24.22], [0.4, 8.92, 24.27], [0.52, 0.13, 24.49], [1.97, 7.25, 25.05], [2.02, 1.86, 25.33], [2.35, 10.35, 27.27], [2.39, 4.93, 27.38], [3.86, 12.06, 28.07], [3.94, 3.24, 28.13], [0.3, 7.62, 28.4], [2.5, 1.55, 29.12], [1.75, 9.32, 29.39], [1.76, 5.96, 29.47], [0.11, 10.97, 30.24], [0.13, 4.28, 30.31], [-0.02, 7.74, 43.22], [2.17, 4.55, 42.87], [-0.04, 5.71, 42.02], [0.9, 7.72, 40.93], [2.12, 5.75, 40.92], [4.12, 7.67, 38.89], [2.02, 4.66, 38.84], [4.19, 5.66, 37.78], [0.94, 7.69, 36.77], [2.07, 5.68, 36.72], [4.1, 7.64, 34.76], [2.01, 4.58, 34.64], [4.17, 5.6, 33.63], [0.98, 7.6, 32.75], [2.08, 5.66, 32.6], [0.01, 3.7, 43.22], [2.21, 0.51, 42.87], [-0.01, 1.67, 42.02], [0.94, 3.68, 40.93], [2.16, 1.71, 40.92], [4.16, 3.63, 38.89], [2.06, 0.62, 38.84], [4.22, 1.62, 37.78], [0.96, 3.63, 36.74], [2.11, 1.64, 36.7], [4.16, 3.54, 34.66], [2.02, 0.61, 34.55], [4.18, 1.56, 33.44], [0.97, 3.63, 32.47], [2.05, 1.58, 32.43], [-0.06, 11.78, 43.22], [2.14, 8.59, 42.87], [-0.08, 9.75, 42.02], [0.86, 11.76, 40.93], [2.09, 9.79, 40.92], [4.09, 11.71, 38.89], [1.98, 8.7, 38.84], [4.15, 9.7, 37.78], [0.87, 11.74, 36.72], [2.04, 9.77, 36.75], [4.07, 11.7, 34.64], [2.0, 8.72, 34.72], [4.16, 9.65, 33.59], [0.89, 11.63, 32.43], [2.03, 9.6, 32.56]], "relaxed_positions_A": [[2.31, 10.37, 7.18], [2.38, 4.96, 7.34], [3.85, 12.05, 8.03], [3.94, 3.3, 8.18], [0.33, 7.64, 8.23], [2.53, 1.57, 9.17], [1.75, 9.35, 9.27], [1.75, 6.02, 9.39], [0.17, 11.0, 10.09], [0.22, 4.33, 10.27], [4.12, 7.92, 12.17], [4.18, 1.18, 12.45], [2.62, 6.2, 13.02], [2.61, 2.86, 13.23], [1.81, 10.65, 13.28], [4.01, 4.59, 14.24], [0.4, 8.92, 14.29], [0.52, 0.13, 14.5], [1.97, 7.25, 15.07], [2.02, 1.86, 15.35], [2.17, 10.26, 17.16], [2.23, 4.88, 17.44], [3.68, 11.99, 18.01], [3.8, 3.2, 18.22], [0.18, 7.53, 18.27], [2.39, 1.47, 19.23], [1.59, 9.26, 19.28], [1.58, 5.93, 19.5], [0.02, 10.94, 20.06], [0.07, 4.2, 20.34], [4.12, 7.92, 22.15], [4.18, 1.18, 22.43], [2.62, 6.2, 23.0], [2.61, 2.86, 23.22], [1.81, 10.65, 23.26], [4.01, 4.59, 24.22], [0.4, 8.92, 24.27], [0.52, 0.13, 24.49], [1.97, 7.25, 25.05], [2.02, 1.86, 25.33], [2.27, 10.31, 27.23], [2.32, 4.9, 27.39], [3.79, 12.03, 28.03], [3.89, 3.22, 28.13], [0.27, 7.6, 28.37], [2.46, 1.52, 29.1], [1.69, 9.32, 29.37], [1.71, 5.94, 29.47], [0.08, 11.0, 30.22], [0.09, 4.25, 30.33], [0.02, 7.74, 43.22], [2.22, 4.55, 42.88], [0.0, 5.71, 42.03], [0.94, 7.72, 40.93], [2.17, 5.75, 40.92], [4.17, 7.67, 38.9], [2.06, 4.66, 38.84], [4.23, 5.65, 37.79], [0.97, 7.69, 36.77], [2.11, 5.68, 36.73], [4.11, 7.64, 34.77], [2.02, 4.6, 34.65], [4.18, 5.6, 33.64], [0.98, 7.6, 32.76], [2.09, 5.66, 32.6], [0.06, 3.7, 43.22], [2.26, 0.51, 42.88], [0.04, 1.66, 42.03], [0.98, 3.68, 40.93], [2.2, 1.7, 40.92], [4.21, 3.63, 38.9], [2.1, 0.62, 38.84], [4.27, 1.61, 37.79], [0.99, 3.63, 36.74], [2.16, 1.64, 36.71], [4.19, 3.54, 34.66], [2.05, 0.6, 34.57], [4.2, 1.55, 33.48], [0.98, 3.63, 32.5], [2.06, 1.56, 32.43], [-0.02, 11.78, 43.22], [2.18, 8.59, 42.88], [-0.03, 9.75, 42.03], [0.91, 11.76, 40.93], [2.13, 9.79, 40.92], [4.13, 11.71, 38.9], [2.03, 8.7, 38.84], [4.2, 9.7, 37.79], [0.9, 11.74, 36.72], [2.08, 9.76, 36.76], [4.1, 11.69, 34.64], [2.0, 8.71, 34.71], [4.15, 9.63, 33.59], [0.9, 11.62, 32.46], [2.02, 9.59, 32.55]], "largest_force_eV_per_A": 0.014}, "run_times": ["structure search with the learned potential PET-MAD and D3 (95 atoms): 186 s on 16 vCPUs (AMD EPYC).", "r²SCAN+rVV10 potentials and edges of a bulk crystal in our DFT code (20 atoms): 7 s on 16 vCPUs (AMD EPYC).", "HSE06 band edges of a bulk crystal in our DFT code (20 atoms): 35 s on 16 vCPUs (AMD EPYC).", "r²SCAN+rVV10 relaxation of a slab in our DFT code, 3 runs (45 to 95 atoms): 43 to 273 s each on 16 vCPUs (AMD EPYC).", "r²SCAN+rVV10 single point of a slab in our DFT code, 3 runs (45 to 95 atoms): 56 to 264 s each on 16 vCPUs (AMD EPYC)."]}